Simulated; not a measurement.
{"material": "R-3m Ba₂NF(0001) on P-3m1 CaMg₂Sb₂(0001)", "family": "junctions of semiconductors and insulators", "design": {"substrate": "CaMg2Sb2", "film": "Ba2NF", "fit": 1}, "method": "One abrupt interface between two stoichiometric slabs in vacuum, at 0 K, with the film strained to the substrate. Indices are on the axes of each space group's standard setting. Each crystal was relaxed beforehand in r²SCAN+rVV10 in VASP. The learned potential PET-MAD ranked its faces and endings, and with D3 chose the arrangement, and but for magnetic metals and some other magnets set the film's thinning and inner displacements and each slab's far face, which DFT holds as they are. r²SCAN+rVV10 in our DFT code (PAW, 480 eV, dipole correction) relaxed up to 6 Å on each side of the interface, and the same atoms of each slab alone, for up to three pairs of endings. The values are those of the pair with the highest work of separation less the cost of its two cuts, which is the potential's less what the bare slabs gain in DFT. Band edges are those of the unstrained bulk crystals in HSE06, plus any spin–orbit shift from r²SCAN in VASP, lined up by the atoms' potentials in each slab's middle, and followed to the interface along any field there.", "check_against_measurements": {"summary": "The valence offsets were compared with published measurements on 103 pairs, whatever face was measured, and the conduction offsets on 40, many of them derived from measured gaps. They were 0.91 and 0.93 eV off (root mean square). Half of the valence offsets were within 0.38 eV, but 19 missed by over 1 eV, and the worst by 3.9 eV. Sorted afterwards, those with a face that is said to be made neutral by a partly filled plane, or with a warning of a field, did no better than predicting no change, and those with a gap of over 6 eV were about 1.2 eV off. The work and the dipole are unchecked. About a fifth of the library was added after this comparison: most of its magnets, ordered alloys and semimetals, every crystal of over 24 atoms, and those with Pr, Nd or a noble gas.", "properties": {"valence offset": {"bar": "missed, with a mean error in a change of 0.92 eV, against a bar of 0.35 and 1.76 for predicting no change", "least_change_taken_as_resolved": "0.95 eV"}, "conduction offset": {"bar": "missed, with a mean error in a change of 0.70 eV, against a bar of 0.35 and 1.42 for predicting no change", "least_change_taken_as_resolved": "0.95 eV"}}}, "known_limit": "Our DFT code often warns that a k-mesh, which is shifted off Γ, lacks the crystal's symmetry. For 107 bulk crystals with that warning, the HSE06 gaps were within 0.1 eV of VASP's. Its effect on the slabs is untested.", "warnings": ["Nothing tests how far the two crystals would react in time, or whether this interface could be grown. Other faces, endings or oxygen contents can give very different values."], "caution": "Some of these results are doubtful; see the notes after them.", "substrate": {"formula": "CaMg2Sb2", "space_group": "P-3m1", "lattice_lengths_A": [4.652, 4.652, 7.538], "face": "(0001)", "cells_in_the_ending": 1, "outer_planes_before_relaxing": "Mg, Sb at 0.9 Å, Ca at 2.8 Å", "on_the_relaxed_bare_face": "each element's outermost atom lies at a depth of 0.0 Å for Mg, 0.6 Å for Sb and 2.6 Å for Ca", "hse06_gap_eV": 1.17, "r2scan_rvv10_gap_without_spin_orbit_coupling_eV": 1.15, "spin_orbit_coupling_included": true, "bare_ionisation_energy_eV": 3.88, "bare_electron_affinity_eV": 2.71}, "film": {"formula": "Ba2NF", "space_group": "R-3m", "lattice_lengths_A": [3.977, 3.977, 19.709], "face": "(0001)", "cells_in_the_ending": 2, "outer_planes_before_relaxing": "F, Ba₂ at 1.8 Å", "on_the_relaxed_bare_face": "each element's outermost atom lies at a depth of 0.0 Å for F, 1.2 Å for Ba and 2.7 Å for N", "note": "The lattice lengths are the unstrained crystal's, and the bare levels the strained film's.", "hse06_gap_eV": 1.84, "r2scan_rvv10_gap_without_spin_orbit_coupling_eV": 1.1, "spin_orbit_coupling_included": true, "bare_ionisation_energy_eV": 3.32, "bare_electron_affinity_eV": 1.48}, "fit": "4 cells of Ba₂NF(0001) on 3 of CaMg₂Sb₂(0001), with [11-20] along [1-100], in 56.2 Å² and 109 atoms; the film is strained by +1.3% and +1.3% in the plane and −1.3% along its normal", "values": {"valence_offset_eV": -0.3, "conduction_offset_eV": 0.36, "work_of_separation_J_per_m2": 0.91, "shortest_distance_across_A": 1.91, "interface_dipole_eV": -0.86, "alignment": "straddling (type I), with the lower conduction edge in CaMg₂Sb₂ and the higher valence edge in CaMg₂Sb₂"}, "standard_errors": {}, "definitions": {"valence_offset_eV": "The film's valence edge less the substrate's.", "conduction_offset_eV": "The film's conduction edge less the substrate's.", "work_of_separation_J_per_m2": "The energy to part the interface into two relaxed slabs, with the film still strained.", "shortest_distance_across_A": "The shortest distance between an atom of the substrate and one of the film.", "interface_dipole_eV": "How far joining raises the film's levels against the substrate's, from where a common vacuum level puts them."}, "search": ["the learned potential PET-MAD, with D3's dispersion, relaxed 32 placings, and has a work of separation of 0.95 J/m² for this one", "CaMg₂Sb₂ ends, before relaxing and in one cell of its face, in Mg, Sb at 0.9 Å, Ca at 2.8 Å", "Ba₂NF(0001) is made neutral by a partly filled outer plane, and ends, before relaxing and in 2 cells of its face, in F, Ba₂ at 1.8 Å"], "other_endings": [], "bonding": "shortest distance across 1.91 Å (F–Mg, the film's atom first); contacts within 1.17 times their covalent radii and 0.7 Å of both atoms' shortest: F–Mg 3.6 per nm² at 1.91–1.92 Å, Ba–Mg 1.8 per nm² at 3.87 Å, Ba–Sb 1.8 per nm² at 4.04 Å", "structure": {"cell_A": [[0.0, 8.057, 0.0], [-6.978, -4.029, 0.0], [0.0, 0.0, 60.48]], "symbols": "Mg Sb Ca Sb Mg Mg Sb Ca Sb Mg Mg Sb Ca Sb Mg Mg Sb Ca Sb Mg Mg Sb Ca Sb Mg Mg Sb Ca Sb Mg Mg Sb Ca Sb Mg Mg Sb Ca Sb Mg Mg Sb Ca Sb Mg F Ba Ba N N Ba Ba F F Ba Ba N N Ba Ba F F Ba Ba N N Ba Ba F F Ba Ba N N Ba Ba F F Ba Ba N N Ba Ba F F Ba Ba N N Ba Ba F F Ba Ba N N Ba Ba F F Ba Ba N N Ba Ba F", "substrate_atoms": 45, "positions_from_the_learned_potential_A": [[-2.33, 1.35, 6.53], [-4.65, 2.69, 7.12], [-4.65, 0.0, 9.08], [-2.33, 1.34, 10.9], [-4.65, 2.69, 11.83], [-2.33, 1.34, 13.81], [-4.65, 2.69, 14.74], [-4.65, 0.0, 16.59], [-2.33, 1.34, 18.44], [-4.65, 2.69, 19.37], [-2.33, 1.34, 21.35], [-4.64, 2.68, 22.26], [-4.73, 0.05, 24.06], [-2.31, 1.41, 26.54], [-4.81, 2.77, 26.77], [-4.65, -2.68, 6.53], [-0.0, 2.69, 7.12], [-6.97, 4.03, 9.08], [-4.65, -2.69, 10.9], [0.0, 2.69, 11.83], [-4.65, -2.69, 13.81], [0.0, 2.69, 14.74], [0.0, 0.0, 16.59], [-4.65, -2.69, 18.44], [0.0, 2.69, 19.37], [-4.65, -2.69, 21.35], [-0.01, 2.68, 22.26], [-6.94, 4.04, 24.05], [-4.62, 5.34, 25.77], [-6.75, -1.32, 26.79], [-0.0, 5.38, 6.53], [-2.33, -1.34, 7.12], [-2.32, 4.03, 9.08], [-6.98, 1.34, 10.9], [-2.33, 6.71, 11.83], [-6.98, 1.34, 13.81], [-2.33, 6.71, 14.74], [-2.33, 4.03, 16.59], [-6.98, 1.34, 18.44], [-2.33, 6.71, 19.37], [-6.98, 1.34, 21.35], [-2.33, -1.33, 22.31], [-2.29, 3.93, 24.12], [-0.05, 5.35, 25.95], [-2.35, -1.31, 26.22], [-4.63, 0.99, 53.95], [-2.38, 0.98, 52.61], [-5.72, 3.0, 52.73], [-3.49, 3.0, 51.24], [-0.01, 5.0, 51.01], [-1.14, 3.0, 49.65], [-4.7, 0.99, 49.68], [-5.82, 3.0, 47.8], [-2.33, 0.98, 47.8], [-3.5, 3.0, 46.05], [-0.01, 5.01, 46.05], [-4.66, 0.98, 44.56], [-1.17, 2.99, 44.56], [-2.33, 0.98, 43.08], [-5.82, 3.0, 43.08], [-0.01, 5.01, 41.32], [-3.5, 3.0, 41.32], [-4.66, 0.98, 39.57], [-1.17, 3.0, 39.57], [-5.82, 2.99, 38.08], [-2.33, 0.98, 38.08], [-3.5, 3.0, 36.6], [-0.01, 0.98, 36.6], [-1.17, 3.0, 34.84], [-4.66, 0.98, 34.84], [-5.83, 2.98, 32.96], [-2.39, 0.95, 32.99], [-0.03, 1.02, 31.41], [-3.54, 2.99, 31.68], [-4.72, 5.07, 29.97], [-1.32, 2.98, 30.05], [-5.4, 3.0, 28.57], [-4.63, 5.01, 53.95], [-2.38, 5.01, 52.61], [-5.72, -1.03, 52.73], [-3.49, -1.03, 51.24], [-0.01, 0.98, 51.01], [-1.14, 7.03, 49.65], [-4.7, 5.02, 49.68], [-5.82, -1.03, 47.8], [-2.33, 5.01, 47.8], [-3.5, -1.03, 46.05], [-0.01, 0.98, 46.05], [-4.66, 5.01, 44.56], [-1.17, 7.02, 44.56], [-2.33, 5.01, 43.08], [-5.82, -1.03, 43.08], [-0.01, 0.98, 41.32], [-3.5, -1.03, 41.32], [-4.66, 5.01, 39.57], [-1.17, 7.03, 39.57], [-5.82, -1.03, 38.08], [-2.33, 5.01, 38.08], [-3.5, -1.03, 36.6], [-0.01, 5.01, 36.6], [-1.17, 7.03, 34.84], [-4.66, 5.01, 34.84], [-5.89, -1.04, 32.96], [-2.38, 5.02, 32.99], [-0.0, 4.98, 31.46], [-3.37, -1.03, 31.46], [-4.73, 0.87, 29.96], [-1.07, 7.04, 29.95], [-6.11, -1.09, 28.59]], "relaxed_positions_A": [[-2.33, 1.35, 6.53], [-4.65, 2.69, 7.12], [-4.65, 0.0, 9.08], [-2.33, 1.34, 10.9], [-4.65, 2.69, 11.83], [-2.33, 1.34, 13.81], [-4.65, 2.69, 14.74], [-4.65, 0.0, 16.59], [-2.33, 1.34, 18.44], [-4.65, 2.69, 19.37], [-2.33, 1.34, 21.35], [-4.64, 2.68, 22.27], [-4.68, 0.04, 24.09], [-2.3, 1.42, 26.49], [-4.8, 2.77, 26.81], [-4.65, -2.68, 6.53], [-0.0, 2.69, 7.12], [-6.97, 4.03, 9.08], [-4.65, -2.69, 10.9], [0.0, 2.69, 11.83], [-4.65, -2.69, 13.81], [0.0, 2.69, 14.74], [0.0, 0.0, 16.59], [-4.65, -2.69, 18.44], [0.0, 2.69, 19.37], [-4.65, -2.69, 21.35], [0.0, 2.68, 22.27], [-6.96, 4.05, 24.1], [-4.6, 5.36, 25.82], [-6.75, -1.29, 26.83], [-0.0, 5.38, 6.53], [-2.33, -1.34, 7.12], [-2.32, 4.03, 9.08], [-6.98, 1.34, 10.9], [-2.33, 6.71, 11.83], [-6.98, 1.34, 13.81], [-2.33, 6.71, 14.74], [-2.33, 4.03, 16.59], [-6.98, 1.34, 18.44], [-2.33, 6.71, 19.37], [-6.98, 1.34, 21.35], [-2.32, -1.34, 22.29], [-2.3, 3.95, 24.13], [-0.03, 5.36, 25.92], [-2.34, -1.32, 26.37], [-4.65, 0.98, 53.88], [-2.4, 0.98, 52.54], [-5.74, 2.99, 52.66], [-3.51, 2.99, 51.17], [-0.02, 5.0, 50.94], [-1.15, 2.99, 49.58], [-4.72, 0.98, 49.61], [-5.84, 2.99, 47.73], [-2.35, 0.98, 47.73], [-3.51, 2.99, 45.98], [-0.02, 5.0, 45.98], [-4.67, 0.97, 44.49], [-1.19, 2.99, 44.49], [-2.35, 0.97, 43.01], [-5.84, 2.99, 43.01], [-0.02, 5.0, 41.25], [-3.51, 2.99, 41.25], [-4.68, 0.98, 39.5], [-1.19, 2.99, 39.5], [-5.84, 2.99, 38.01], [-2.35, 0.97, 38.01], [-3.51, 2.99, 36.53], [-0.03, 0.97, 36.53], [-1.19, 2.99, 34.77], [-4.68, 0.98, 34.77], [-5.83, 2.97, 33.0], [-2.41, 0.94, 33.03], [-0.03, 1.02, 31.45], [-3.55, 2.99, 31.7], [-4.72, 5.07, 30.0], [-1.35, 2.98, 30.09], [-5.39, 2.98, 28.61], [-4.65, 5.01, 53.88], [-2.4, 5.0, 52.54], [-5.74, -1.04, 52.66], [-3.51, -1.03, 51.17], [-0.02, 0.97, 50.94], [-1.15, 7.02, 49.58], [-4.72, 5.01, 49.61], [-5.84, -1.04, 47.73], [-2.35, 5.0, 47.73], [-3.51, -1.04, 45.98], [-0.02, 0.98, 45.98], [-4.67, 5.0, 44.49], [-1.19, 7.02, 44.49], [-2.35, 5.0, 43.01], [-5.84, -1.04, 43.01], [-0.02, 0.98, 41.25], [-3.51, -1.04, 41.25], [-4.68, 5.0, 39.5], [-1.19, 7.02, 39.5], [-5.84, -1.04, 38.01], [-2.35, 5.0, 38.01], [-3.51, -1.04, 36.53], [-0.03, 5.0, 36.53], [-1.19, 7.02, 34.77], [-4.68, 5.0, 34.77], [-5.91, -1.05, 32.99], [-2.39, 5.02, 33.03], [-0.01, 4.96, 31.48], [-3.4, -1.04, 31.5], [-4.74, 0.85, 29.99], [-1.08, 7.04, 30.01], [-6.14, -1.1, 28.64]], "largest_force_eV_per_A": 0.057}, "notes_on_the_results": {"warnings": ["Ba₂NF's bare levels, and so the dipole, are those of its partly filled plane, and may be far from a real surface's. So may the line-up, where the crystals hardly bond."]}, "run_times": ["structure search with the learned potential PET-MAD and D3 (109 atoms): 108 s on 16 vCPUs (AMD EPYC).", "r²SCAN+rVV10 potentials and edges of a bulk crystal in our DFT code, 2 runs (4 to 5 atoms): 5 to 6 s each on 16 vCPUs (AMD EPYC, Intel Xeon).", "HSE06 band edges of a bulk crystal in our DFT code, 2 runs (4 to 5 atoms): 5 to 7 s each on 16 vCPUs (AMD EPYC).", "r²SCAN+rVV10 relaxation of a slab in our DFT code, 3 runs (45 to 109 atoms): 26 to 345 s each on 16 vCPUs (Intel Xeon).", "r²SCAN+rVV10 single point of a slab in our DFT code, 3 runs (45 to 109 atoms): 52 to 581 s each on 16 vCPUs (Intel Xeon)."]}